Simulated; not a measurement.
{"material": "I-42d CuAlTe₂(110) on F-43m InAs(110)", "family": "junctions of semiconductors and insulators", "design": {"substrate": "InAs", "film": "CuAlTe2", "fit": 1}, "method": "One abrupt interface between two stoichiometric slabs in vacuum, at 0 K, with the film strained to the substrate. Indices are on the axes of each space group's standard setting. Each crystal was relaxed beforehand in r²SCAN+rVV10 in VASP. The learned potential PET-MAD ranked its faces and endings, and with D3 chose the arrangement, and but for magnetic metals and some other magnets set the film's thinning and inner displacements and each slab's far face, which DFT holds as they are. r²SCAN+rVV10 in our DFT code (PAW, 480 eV, dipole correction) relaxed up to 6 Å on each side of the interface, and the same atoms of each slab alone, for up to three pairs of endings. The values are those of the pair with the highest work of separation less the cost of its two cuts, which is the potential's less what the bare slabs gain in DFT. Band edges are those of the unstrained bulk crystals in HSE06, plus any spin–orbit shift from r²SCAN in VASP, lined up by the atoms' potentials in each slab's middle, and followed to the interface along any field there.", "check_against_measurements": {"summary": "The valence offsets were compared with published measurements on 103 pairs, whatever face was measured, and the conduction offsets on 40, many of them derived from measured gaps. They were 0.91 and 0.93 eV off (root mean square). Half of the valence offsets were within 0.38 eV, but 19 missed by over 1 eV, and the worst by 3.9 eV. Sorted afterwards, those with a face that is said to be made neutral by a partly filled plane, or with a warning of a field, did no better than predicting no change, and those with a gap of over 6 eV were about 1.2 eV off. The work and the dipole are unchecked. About a fifth of the library was added after this comparison: most of its magnets, ordered alloys and semimetals, every crystal of over 24 atoms, and those with Pr, Nd or a noble gas.", "properties": {"valence offset": {"bar": "missed, with a mean error in a change of 0.92 eV, against a bar of 0.35 and 1.76 for predicting no change", "least_change_taken_as_resolved": "0.95 eV"}, "conduction offset": {"bar": "missed, with a mean error in a change of 0.70 eV, against a bar of 0.35 and 1.42 for predicting no change", "least_change_taken_as_resolved": "0.95 eV"}}}, "known_limit": "Our DFT code often warns that a k-mesh, which is shifted off Γ, lacks the crystal's symmetry. For 107 bulk crystals with that warning, the HSE06 gaps were within 0.1 eV of VASP's. Its effect on the slabs is untested.", "warnings": ["Nothing tests how far the two crystals would react in time, or whether this interface could be grown. Other faces, endings or oxygen contents can give very different values."], "caution": "Some of these results are doubtful; see the notes after them.", "substrate": {"formula": "InAs", "space_group": "F-43m", "lattice_lengths_A": [6.088, 6.088, 6.088], "face": "(110)", "cells_in_the_ending": 1, "outer_planes_before_relaxing": "InAs, InAs at 2.2 Å", "on_the_relaxed_bare_face": "each element's outermost atom lies at a depth of 0.0 Å for As and 0.7 Å for In", "hse06_gap_eV": 0.29, "r2scan_rvv10_gap_without_spin_orbit_coupling_eV": 0.12, "spin_orbit_coupling_included": true, "bare_ionisation_energy_eV": 5.12, "bare_electron_affinity_eV": 4.83}, "film": {"formula": "CuAlTe2", "space_group": "I-42d", "lattice_lengths_A": [6.017, 6.017, 11.96], "face": "(110)", "cells_in_the_ending": 1, "outer_planes_before_relaxing": "CuAlTe₂, CuAlTe₂ at 2.2 Å", "on_the_relaxed_bare_face": "each element's outermost atom lies at a depth of 0.0 Å for Te, 1.0 Å for Cu and 1.1 Å for Al", "note": "The lattice lengths are the unstrained crystal's, and the bare levels the strained film's.", "hse06_gap_eV": 2.11, "r2scan_rvv10_gap_without_spin_orbit_coupling_eV": 1.69, "spin_orbit_coupling_included": true, "bare_ionisation_energy_eV": 5.36, "bare_electron_affinity_eV": 3.25}, "fit": "1 cell of CuAlTe₂(110) on 2 of InAs(110), with [1-1-1] along [1-1-2], in 52.4 Å² and 80 atoms; the film is strained by +1.8% and +1.2% in the plane and −1.1% along its normal", "values": {"valence_offset_eV": -0.07, "conduction_offset_eV": 1.75, "work_of_separation_J_per_m2": 1.19, "shortest_distance_across_A": 2.34, "interface_dipole_eV": 0.17, "alignment": "between types I and II, as the two valence edges are nearly level"}, "standard_errors": {"valence_offset_eV": 0.2, "conduction_offset_eV": 0.2, "interface_dipole_eV": 0.2}, "definitions": {"valence_offset_eV": "The film's valence edge less the substrate's.", "conduction_offset_eV": "The film's conduction edge less the substrate's.", "work_of_separation_J_per_m2": "The energy to part the interface into two relaxed slabs, with the film still strained.", "shortest_distance_across_A": "The shortest distance between an atom of the substrate and one of the film.", "interface_dipole_eV": "How far joining raises the film's levels against the substrate's, from where a common vacuum level puts them.", "standard_errors": "Rough allowances for tied endings, a field in a slab, charge in r²SCAN's bands or a semimetal's gap on the k-mesh. They aren't statistical, and leave out the method's own error."}, "search": ["the learned potential PET-MAD, with D3's dispersion, relaxed 32 placings, and has a work of separation of 1.18 J/m² for this one", "InAs ends, before relaxing and in one cell of its face, in InAs, InAs at 2.2 Å", "CuAlTe₂ ends, before relaxing and in one cell of its face, in CuAlTe₂, CuAlTe₂ at 2.2 Å"], "other_endings": [], "bonding": "shortest distance across 2.34 Å (Cu–As, the film's atom first); contacts within 1.17 times their covalent radii and 0.7 Å of both atoms' shortest: Cu–As 1.9 per nm² at 2.34 Å, Al–As 1.9 per nm² at 2.44 Å, Te–In 3.8 per nm² at 2.83–2.92 Å", "structure": {"cell_A": [[4.305, 6.088, 0.0], [-4.305, 6.088, 0.0], [0.0, 0.0, 56.0]], "symbols": "In As In As In As In As In As In As In As In As In As In As In As In As In As In As In As In As In As In As In As In As In As In As Te Cu Al Te Te Cu Al Te Te Cu Al Te Te Cu Al Te Te Cu Al Te Te Cu Al Te Te Cu Al Te Te Cu Al Te Te Cu Al Te", "substrate_atoms": 44, "positions_from_the_learned_potential_A": [[0.0, 0.43, 8.23], [-2.15, 7.81, 7.5], [-2.14, 9.12, 9.81], [0.01, 4.55, 9.93], [0.0, 0.02, 12.09], [-2.15, 7.64, 12.03], [-2.15, 9.13, 14.2], [0.0, 4.57, 14.2], [4.3, 6.09, 16.36], [-2.15, 7.61, 16.36], [2.15, 3.04, 18.51], [-0.0, 10.65, 18.51], [0.0, 0.0, 20.66], [-2.15, 7.61, 20.66], [2.15, 3.04, 22.81], [0.0, 4.57, 22.81], [-0.0, 0.01, 24.94], [-2.16, 7.62, 24.97], [-2.16, 9.1, 27.14], [0.01, 4.56, 27.08], [0.06, 0.14, 29.09], [-2.15, 7.73, 29.38], [0.0, 6.52, 8.23], [2.16, 7.81, 7.5], [-2.14, 3.03, 9.81], [0.01, 10.64, 9.93], [0.0, 6.11, 12.09], [2.16, 7.64, 12.03], [2.15, 9.13, 14.2], [0.0, 10.65, 14.2], [-0.0, 6.09, 16.36], [2.15, 7.61, 16.36], [-2.15, 3.04, 18.51], [-0.0, 4.57, 18.51], [0.0, 6.09, 20.66], [2.15, 7.61, 20.66], [2.15, 9.13, 22.81], [0.0, 10.65, 22.81], [-0.01, 6.1, 24.94], [2.15, 7.62, 24.98], [-2.16, 3.08, 27.1], [-0.02, 10.65, 27.09], [-0.09, 6.15, 29.14], [2.12, 7.63, 29.29], [-0.09, 4.55, 48.19], [2.14, 3.44, 47.52], [-2.37, 3.52, 47.38], [-0.1, 10.59, 48.5], [-2.22, 7.46, 46.07], [0.16, 11.76, 46.25], [0.03, 6.05, 46.06], [2.28, 7.4, 46.05], [0.0, 10.5, 43.99], [2.15, 9.03, 44.04], [-2.21, 9.03, 43.97], [-0.06, 4.47, 43.92], [2.1, 7.49, 41.91], [-0.03, 6.01, 41.87], [-0.02, 12.09, 41.86], [-2.14, 7.51, 41.82], [0.01, 4.47, 39.8], [-2.18, 9.05, 39.75], [2.14, 9.04, 39.77], [-0.05, 10.54, 39.72], [-2.21, 7.49, 37.7], [-0.03, 12.1, 37.66], [-0.02, 6.0, 37.65], [2.17, 7.51, 37.62], [0.01, 10.55, 35.6], [2.13, 9.05, 35.54], [-2.17, 9.05, 35.57], [-0.05, 4.46, 35.53], [2.1, 7.51, 33.47], [-0.02, 6.02, 33.48], [-0.01, 12.12, 33.48], [-2.13, 7.51, 33.43], [0.01, 4.47, 31.45], [2.07, 2.94, 31.33], [2.21, 9.02, 31.28], [-0.05, 10.49, 31.39]], "relaxed_positions_A": [[0.0, 0.43, 8.23], [-2.15, 7.81, 7.5], [-2.14, 9.12, 9.81], [0.01, 4.55, 9.93], [0.0, 0.02, 12.09], [-2.15, 7.64, 12.03], [-2.15, 9.13, 14.2], [0.0, 4.57, 14.2], [4.3, 6.09, 16.36], [-2.15, 7.61, 16.36], [2.15, 3.04, 18.51], [0.0, 10.65, 18.51], [0.0, 0.0, 20.66], [-2.15, 7.61, 20.66], [2.15, 3.04, 22.81], [0.0, 4.57, 22.81], [-0.0, 0.01, 24.95], [-2.16, 7.62, 24.96], [-2.17, 9.09, 27.16], [0.01, 4.57, 27.07], [0.06, 0.14, 29.11], [-2.15, 7.74, 29.39], [0.0, 6.52, 8.23], [2.16, 7.81, 7.5], [-2.14, 3.03, 9.81], [0.01, 10.64, 9.93], [0.0, 6.11, 12.09], [2.16, 7.64, 12.03], [2.15, 9.13, 14.2], [0.0, 10.65, 14.2], [0.0, 6.09, 16.36], [2.15, 7.61, 16.36], [-2.15, 3.04, 18.51], [0.0, 4.57, 18.51], [0.0, 6.09, 20.66], [2.15, 7.61, 20.66], [2.15, 9.13, 22.81], [0.0, 10.65, 22.81], [-0.01, 6.1, 24.94], [2.14, 7.63, 24.98], [-2.16, 3.08, 27.12], [-0.03, 10.66, 27.09], [-0.1, 6.15, 29.16], [2.12, 7.63, 29.29], [-0.09, 4.56, 48.2], [2.14, 3.44, 47.54], [-2.36, 3.53, 47.4], [-0.1, 10.59, 48.52], [-2.21, 7.46, 46.08], [0.17, 11.76, 46.26], [0.03, 6.05, 46.08], [2.28, 7.41, 46.07], [0.01, 10.51, 44.0], [2.15, 9.03, 44.06], [-2.2, 9.03, 43.98], [-0.05, 4.47, 43.94], [2.1, 7.5, 41.92], [-0.02, 6.01, 41.89], [-0.01, 12.09, 41.88], [-2.14, 7.52, 41.84], [0.02, 4.47, 39.82], [-2.18, 9.06, 39.77], [2.14, 9.05, 39.78], [-0.05, 10.54, 39.74], [-2.2, 7.5, 37.71], [-0.02, 12.1, 37.68], [-0.01, 6.0, 37.67], [2.17, 7.52, 37.63], [0.02, 10.55, 35.61], [2.13, 9.04, 35.55], [-2.17, 9.05, 35.58], [-0.06, 4.46, 35.55], [2.09, 7.51, 33.47], [-0.02, 6.01, 33.5], [-0.02, 12.12, 33.5], [-2.13, 7.51, 33.44], [0.02, 4.48, 31.45], [2.08, 2.94, 31.35], [2.22, 9.02, 31.29], [-0.05, 10.49, 31.39]], "largest_force_eV_per_A": 0.022}, "notes_on_the_results": {"warnings": ["r²SCAN all but closes InAs's gap, so its edges are less sure.", "In r²SCAN's narrower gaps the two crystals' bands overlap, so charge that passes between them may make the offsets too small."]}, "run_times": ["structure search with the learned potential PET-MAD and D3 (80 atoms): 152 s on 16 vCPUs (Intel Xeon).", "r²SCAN+rVV10 potentials and edges of a bulk crystal in our DFT code, 2 runs (2 to 8 atoms): 4 to 8 s each on 16 vCPUs (AMD EPYC).", "HSE06 band edges of a bulk crystal in our DFT code, 2 runs (2 to 8 atoms): 6 to 17 s each on 16 vCPUs (AMD EPYC).", "r²SCAN+rVV10 relaxation of a slab in our DFT code, 3 runs (36 to 80 atoms): 25 to 136 s each on 16 vCPUs (AMD EPYC, Intel Xeon).", "r²SCAN+rVV10 single point of a slab in our DFT code, 3 runs (36 to 80 atoms): 36 to 204 s each on 16 vCPUs (AMD EPYC, Intel Xeon)."]}